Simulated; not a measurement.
{"capacitor": "A film of wurtzite Al₀.₆₇Sc₀.₃₃N (0001), 8 cation planes thick, at the polar bulk's lattice, between Pt(111) electrodes, polarised upwards, with one added H atom in the layer of cation plane 2", "model": "It's a periodic stack at 0 K, which starts as one domain with abrupt, coherent interfaces, though the search may move their outermost anions. One slab of the electrode joins the film's top to the next image's bottom, which shorts the capacitor. The cell's area is 55.3 Å², each plane has 6 of the film's cations, and the electrodes are strained onto it. The alloy is one ordered arrangement, with the same composition in every layer, and its rarer cations in zigzag chains of neighbours across the film, so its gap can differ from a random alloy's. Unless a change is named, the film starts stoichiometric, in whole bilayers. Polarisation is counted from the flat, layered form's, so it points to the metal-polar face.", "method": "Plane-wave PAW DFT in VASP 6.6.1 at 520 eV, with 3 irreducible k-points, Gaussian smearing of 0.15 eV and no spin. For each face the learned potential PET-MAD proposed structures, from a basin-hopping search of the registry and the outermost atoms' places, at one orientation of the electrode. Where it found several low ones, they were ranked by three DFT steps each, in a film of 6 cation planes whose middle was held as in the bulk. The whole stack's atoms and its third cell vector were then relaxed in r²SCAN+rVV10, with PET-MAD proposing the steps. Every other method is a single point on that structure. In that relaxed stack PET-MAD tried 24 places for the atom. After three DFT steps its best starts had 0.00 eV and 0.12 eV over the one that was relaxed in r²SCAN+rVV10, as a neutral cell. The defect repeats every 55 Å² (1.8×10¹⁴ cm⁻²), with its nearest image 5.6 Å away. A defect can trade electrons with the electrodes, and a charged one is then a sheet of charge, which can cost more than a dilute one would. The H comes from H₂ at 0 K, with no zero-point energy or correction of the molecule's binding. Where atoms took each other's sites, the defect is given where it ended. The bands' shifts are those of the electrostatic potential at the cations. A barrier is the distance from the Fermi level to the film's band edge, extrapolated to its outermost cations along the straight line of the electrostatic potential at its middle's atoms, whose slope is the field. In a polar (001) fluorite that line is fitted with a tail from each face, which falls to 31% a plane, so its field is the one that the middle would have without the faces' distortions. r²SCAN+rVV10's edges are those of a crystal that repeats the film's middle, on a Γ-centred mesh and without spin–orbit coupling. A layer's offset is null where it lacks a fifth or more of the bulk's anions.", "known_errors": "These energies have no measured values to be checked against. Faces of nearly the same energy can have very different barriers, and the search can miss a lower one. Between HfO₂, Hf₀.₅Zr₀.₅O₂ and ZrO₂ on one electrode, beyond the usual shift between those films, 30% of the barriers differed by over 0.25 eV (14% of their mean), and the worst by 2.5 eV, which can reverse the change on switching. So such a difference may come from the face that was found, and not from the film or electrode.", "numerical_checks": "The relaxation took 4 DFT points, and left a largest force of 0.019 eV/Å. A single point with spin ended with moments of up to 0.15 µB, on Pt, and an energy 0.011 eV a cell lower.", "the_film's_bulk": {"lattice": "stress-free", "atoms_in_its_cell": 12, "that_cell's_r²SCAN+rVV10_edges_A": [5.636, 5.657, 4.96], "angles_deg": [90.0, 90.0, 119.9], "gaps_eV": {"r²SCAN+rVV10": 3.28, "PBEsol": 2.8, "LDA": 2.75, "RPBE": 2.94, "TASK": 3.93, "HSE06": 4.2}, "the_polar_phase's_r²SCAN+rVV10_polarisation_across_the_film_uC_per_cm2": 106.3, "its_PBEsol_optical_permittivity": 5.7}, "the_electrodes": {"crystal": "fcc Pt", "face": "Pt(111)", "r²SCAN+rVV10_bulk_a_b_c_A": [3.935, 3.935, 3.935], "principal_strains_to_fit_the_film_percent": [1.8, 1.3], "atomic_planes": 5, "atoms_in_its_first_plane": {"Pt": 8}}, "energy_to_make_it_eV": {"r²SCAN+rVV10": 0.24, "PBEsol": 0.17, "LDA": 0.09, "RPBE": 0.29, "the_methods_agree_in_sign": "yes", "PBEsol_on_a_finer_k-mesh": 0.18, "r²SCAN+rVV10_with_spin": 0.25}, "without_the_defect": {"outcome": "It stays polar, with 102% of the bulk's polarisation across its middle.", "r²SCAN+rVV10_barriers_at_the_bottom_and_top_eV": {"for_electrons": [1.89, 2.22], "for_holes": [1.45, 1.12]}, "r²SCAN+rVV10_upward_field_MV_per_cm": 1.9}, "r²SCAN+rVV10_surroundings": {"the_moved_or_added_atom": {"height_above_the_bottom_cation_plane_A": 1.45, "its_nearest_atoms_A": "N 1.03; Al 2.14; Al 2.14; Sc 2.20; N 2.49; N 2.49; N 2.63; N 2.64", "Bader_charge_e": 0.34}, "electrons_that_the_electrode's_own_atoms_gain_at_the_bottom_and_top_by_Bader": [0.26, 0.07], "cation_planes_from_the_bottom": {"height_A": [0.0, 2.58, 5.09, 7.59, 10.08, 12.57, 15.06, 17.61], "cations'_offset_above_their_layer's_anions_A": [0.35, 0.52, 0.54, 0.53, 0.53, 0.53, 0.53, 0.58], "that_offset_in_the_bulk_A": [0.5, 0.5, 0.5, 0.5, 0.5, 0.5, 0.5, 0.5], "states_at_the_Fermi_level_per_eV_and_cation": [0.02, 0.0034, 0.00032, 8.9e-05, 0.00029, 0.00066, 0.0088, 0.017], "cations'_mean_Bader_charge_e": [2.22, 2.23, 2.23, 2.23, 2.23, 2.23, 2.23, 2.18], "that_offset_without_the_defect_A": [0.44, 0.52, 0.52, 0.51, 0.51, 0.51, 0.51, 0.56], "the_defect's_shift_of_the_bands_against_the_Fermi_level_eV": [-0.22, -0.57, -0.41, -0.36, -0.29, -0.2, -0.12, -0.06]}}, "r²SCAN+rVV10_structure": {"formula": "Sc16N48Al32Pt40H1", "cell_A": [[5.636, 0.0, 0.0], [0.0, 9.81, 0.0], [1.656, -0.746, 31.59]], "only_these_atoms_are_printed": "those within 4.5 Å of the defect", "atoms_x_y_z_A": "Pt 2.84 4.93 -2.91; Pt 5.51 4.90 -2.40; N 1.85 3.10 -0.44; N 1.86 6.77 -0.44; Sc 2.95 4.93 -0.42; N 5.04 4.94 -0.17; Al 0.11 3.26 0.13; Al 0.12 6.62 0.13; Al 2.91 1.71 0.14; Al 2.91 8.16 0.14; H 1.80 4.94 1.45; N 0.16 3.16 2.04; N 2.98 1.82 2.04; N 0.16 6.71 2.04; N 2.98 8.05 2.04; N 2.60 4.94 2.09; Sc 4.77 4.94 2.42; Al 4.76 1.69 2.62; Al 4.76 8.18 2.62; Al 1.91 3.19 2.67; Al 1.91 6.69 2.68; N 1.87 3.17 4.53; N 1.87 6.70 4.53; N 4.87 4.94 4.60; Al 0.06 3.27 5.09; Al 0.06 6.60 5.09; Sc 2.82 4.94 5.11"}, "run_times": ["r²SCAN+rVV10 relaxation of the film's bulk crystal in VASP (12 atoms): 1,844 s on 32 vCPUs (AMD EPYC).", "r²SCAN+rVV10, PBEsol, LDA, RPBE, TASK band edges of the film's bulk crystal in VASP (12 atoms): 82 s on 32 vCPUs (Intel Xeon).", "HSE06 band edges of the film's bulk crystal in VASP (12 atoms): 927 s on 32 vCPUs (AMD EPYC).", "r²SCAN+rVV10 Berry phases and PBEsol optical permittivity of the film's bulk crystal in VASP (12 atoms): 672 s on 32 vCPUs (AMD EPYC).", "r²SCAN+rVV10 relaxation of an electrode's bulk crystal in VASP (4 atoms): 309 s on 16 vCPUs (AMD EPYC).", "r²SCAN+rVV10 relaxation and single points of a molecule in VASP (2 atoms): 117 s on 16 vCPUs (AMD EPYC).", "search for an interface's structure with the learned potential PET-MAD, 2 runs (88 atoms): 387 to 503 s each on 32 vCPUs (AMD EPYC, Intel Xeon).", "first relaxation of a capacitor with the learned potential PET-MAD, 7 runs (112 to 136 atoms): 14 to 24 s each on 8 vCPUs (AMD EPYC).", "r²SCAN+rVV10 relaxation of a capacitor in VASP, with steps from PET-MAD, 9 runs (112 to 137 atoms): 1,285 to 2,567 s each on 32 vCPUs (AMD EPYC, Intel Xeon).", "search for a defect's site with the learned potential PET-MAD (136 atoms): 110 s on 32 vCPUs (AMD EPYC).", "r²SCAN+rVV10 single point of a capacitor in VASP, with Bader charges by critic2, 2 runs (136 to 137 atoms): 676 to 1,056 s each on 32 vCPUs (AMD EPYC).", "PBEsol, LDA, RPBE single points of a capacitor in VASP, 2 runs (136 to 137 atoms): 900 to 996 s each on 32 vCPUs (Intel Xeon).", "PBEsol single point of a capacitor in VASP, 2 runs (136 to 137 atoms): 875 to 1,068 s each on 32 vCPUs (AMD EPYC, Intel Xeon).", "r²SCAN+rVV10 single point of a capacitor with spin in VASP, 2 runs (136 to 137 atoms): 2,519 to 4,445 s each on 32 vCPUs (AMD EPYC, Intel Xeon).", "TASK single point of a capacitor in VASP (136 atoms): 928 s on 32 vCPUs (Intel Xeon).", "r²SCAN+rVV10 band edges and Berry phase of a crystal that repeats the film's middle in VASP (12 atoms): 83 s on 32 vCPUs (AMD EPYC)."]}